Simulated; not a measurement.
{"formula": "Ca2SiTe4", "space_group": "Pnma", "property": "effective masses", "method": {"name": "r²SCAN+rVV10 without spin–orbit coupling or phonons, as the bare bands' conductivity masses, averaged over each edge's carriers at 300 K", "program": "The DFT code and BoltzTraP2 26.3.1", "known_error": "In our tests against HSE06 with spin–orbit coupling, r²SCAN's mean masses were 8% off for the electrons of 12 semiconductors and 13% off for the holes of nine, which were mostly too light."}, "notes": ["A carrier's mass is the harmonic mean over directions.", "The distance to the next band is the least at one k-point, among the states within 0.1 eV of the edge.", "Spin–orbit coupling on its heavy atoms can change the masses markedly.", "Coordinates of k are in the reciprocal axes of the conventional cell.", "The remaining notes are on the crystal's structure and ground state.", "The gap in r²SCAN+rVV10 is typically 20 to 30% too narrow, by our tests.", "With spin–orbit coupling a gap in r²SCAN+rVV10 is usually too narrow, so it needn't be nearer the real one than the gap without."], "caution": "The crystal's structure or ground state is in some doubt; see the notes after the results.", "structure": {"cell": {"a": 15.109, "b": 9.156, "c": 7.101}, "sites": [["Ca", "4a", 0, 0, 0], ["Ca", "4c", 0.2293, 0.25, 0.474], ["Si", "4c", 0.4091, 0.25, 0.8964], ["Te", "4c", 0.0643, 0.25, 0.7356], ["Te", "4c", 0.4092, 0.25, 0.2479], ["Te", "8d", 0.172, 0.5352, 0.2528]], "relaxed_in": "r²SCAN+rVV10", "starting_structure": "a guess, made by putting other elements into another crystal's structure, and relaxing or resizing it with learned potentials"}, "values": {"electron_mass_mₑ": 0.83, "electron_masses_by_direction_mₑ": {"along b": 0.57, "along a": 0.76, "along c": 1.9}, "electron_density_of_states_mass_mₑ": 1.5, "effective_density_of_conduction_states_at_300_K_per_cm3": 4.4e+19, "conduction_bottom_at": "near k = (0, 0, 0.25)", "distance_to_the_next_conduction_band_eV": 0.07, "hole_mass_mₑ": 1.1, "hole_masses_by_direction_mₑ": {"along b": 0.66, "along a": 1.2, "along c": 3.0}, "hole_density_of_states_mass_mₑ": 1.7, "effective_density_of_valence_states_at_300_K_per_cm3": 5.6e+19, "valence_top_at": "Γ", "distance_to_the_next_valence_band_eV": 0.0}, "ground_state": {"method": "r²SCAN+rVV10", "program": "dft", "energy_above_hull_meV_per_atom": 50, "magnetic_order": "none"}, "notes_on_the_results": {"notes": ["The remaining notes are on the crystal's structure and ground state.", "The ground state's band edges weren't searched for again with spin–orbit coupling, so its gap with that may be too wide."]}, "run_times": {"this_property": ["r²SCAN+rVV10 single point with band energies, 6 runs (28 atoms, 12 k-points): from 23 s (bands at 18 k-points) to 3.9 min (bands at 320 k-points) on 16 vCPUs (AMD EPYC), summing to 13 min.", "BoltzTraP2, band interpolation and Boltzmann transport (28 atoms, 12 bands, 597 irreducible k-points): 9 s on 4 vCPUs (AMD EPYC).", "Together these used 3.4 vCPU-hours."]}}